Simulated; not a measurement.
{"material": "I4/mcm Ba₃TiS₅(001) on Cmce Ba₂PdF₆(100)", "family": "junctions of semiconductors and insulators", "design": {"substrate": "Ba2PdF6", "film": "Ba3TiS5", "fit": 1}, "method": "One abrupt interface between two stoichiometric slabs in vacuum, at 0 K, with the film strained to the substrate. Indices are on the axes of each space group's standard setting. Each crystal was relaxed beforehand in r²SCAN+rVV10 in VASP. The learned potential PET-MAD ranked its faces and endings, and with D3 chose the arrangement, and but for magnetic metals and some other magnets set the film's thinning and inner displacements and each slab's far face, which DFT holds as they are. r²SCAN+rVV10 in our DFT code (PAW, 480 eV, dipole correction) relaxed up to 6 Å on each side of the interface, and the same atoms of each slab alone, for up to three pairs of endings. The values are those of the pair with the highest work of separation less the cost of its two cuts, which is the potential's less what the bare slabs gain in DFT. Band edges are those of the unstrained bulk crystals in HSE06, plus any spin–orbit shift from r²SCAN in VASP, lined up by the atoms' potentials in each slab's middle, and followed to the interface along any field there.", "check_against_measurements": {"summary": "The valence offsets were compared with published measurements on 103 pairs, whatever face was measured, and the conduction offsets on 40, many of them derived from measured gaps. They were 0.91 and 0.93 eV off (root mean square). Half of the valence offsets were within 0.38 eV, but 19 missed by over 1 eV, and the worst by 3.9 eV. Sorted afterwards, those with a face that is said to be made neutral by a partly filled plane, or with a warning of a field, did no better than predicting no change, and those with a gap of over 6 eV were about 1.2 eV off. The work and the dipole are unchecked. About a fifth of the library was added after this comparison: most of its magnets, ordered alloys and semimetals, every crystal of over 24 atoms, and those with Pr, Nd or a noble gas.", "properties": {"valence offset": {"bar": "missed, with a mean error in a change of 0.92 eV, against a bar of 0.35 and 1.76 for predicting no change", "least_change_taken_as_resolved": "0.95 eV"}, "conduction offset": {"bar": "missed, with a mean error in a change of 0.70 eV, against a bar of 0.35 and 1.42 for predicting no change", "least_change_taken_as_resolved": "0.95 eV"}}}, "known_limit": "Our DFT code often warns that a k-mesh, which is shifted off Γ, lacks the crystal's symmetry. For 107 bulk crystals with that warning, the HSE06 gaps were within 0.1 eV of VASP's. Its effect on the slabs is untested.", "warnings": ["Nothing tests how far the two crystals would react in time, or whether this interface could be grown. Other faces, endings or oxygen contents can give very different values."], "caution": "Some of these results are doubtful; see the notes after them.", "substrate": {"formula": "Ba2PdF6", "space_group": "Cmce", "lattice_lengths_A": [17.05, 6.141, 6.14], "face": "(100)", "cells_in_the_ending": 1, "outer_planes_before_relaxing": "F₂, Ba₂ at 1.5 Å, F₄ at 2.9 Å (the cut goes through a plane of F₄, and leaves it partly filled, with F₂)", "on_the_relaxed_bare_face": "each element's outermost atom lies at a depth of 0.0 Å for F, 1.1 Å for Ba and 3.9 Å for Pd", "hse06_gap_eV": 4.02, "r2scan_rvv10_gap_without_spin_orbit_coupling_eV": 2.19, "spin_orbit_coupling_included": true, "bare_ionisation_energy_eV": 7.71, "bare_electron_affinity_eV": 3.69}, "film": {"formula": "Ba3TiS5", "space_group": "I4/mcm", "lattice_lengths_A": [8.427, 8.427, 13.868], "face": "(001)", "cells_in_the_ending": 1, "outer_planes_before_relaxing": "Ba₂S, S₄ at 2.1 Å (the cut goes through a plane of Ba₄S₂, and leaves it partly filled, with Ba₂S)", "on_the_relaxed_bare_face": "each element's outermost atom lies at a depth of 0.0 Å for S, 0.0 Å for Ba and 3.1 Å for Ti", "note": "The lattice lengths are the unstrained crystal's, and the bare levels the strained film's.", "hse06_gap_eV": 2.2, "r2scan_rvv10_gap_without_spin_orbit_coupling_eV": 1.65, "spin_orbit_coupling_included": true, "bare_ionisation_energy_eV": 3.6, "bare_electron_affinity_eV": 1.4}, "fit": "1 cell of Ba₃TiS₅(001) on 2 of Ba₂PdF₆(100), with [100] along [01-1], in 75.4 Å² and 162 atoms; the film is strained by +3.0% and +3.0% in the plane and −2.7% along its normal", "values": {"valence_offset_eV": 2.81, "conduction_offset_eV": 0.99, "work_of_separation_J_per_m2": 1.03, "shortest_distance_across_A": 2.56, "interface_dipole_eV": -1.3, "alignment": "staggered (type II), with the lower conduction edge in Ba₂PdF₆ and the higher valence edge in Ba₃TiS₅"}, "standard_errors": {}, "definitions": {"valence_offset_eV": "The film's valence edge less the substrate's.", "conduction_offset_eV": "The film's conduction edge less the substrate's.", "work_of_separation_J_per_m2": "The energy to part the interface into two relaxed slabs, with the film still strained.", "shortest_distance_across_A": "The shortest distance between an atom of the substrate and one of the film.", "interface_dipole_eV": "How far joining raises the film's levels against the substrate's, from where a common vacuum level puts them."}, "search": ["the learned potential PET-MAD, with D3's dispersion, relaxed 32 placings, and has a work of separation of 1.11 J/m² for this one", "Ba₂PdF₆ ends, before relaxing and in one cell of its face, in F₂, Ba₂ at 1.5 Å, F₄ at 2.9 Å (the cut goes through a plane of F₄, and leaves it partly filled, with F₂)", "Ba₃TiS₅ ends, before relaxing and in one cell of its face, in Ba₂S, S₄ at 2.1 Å (the cut goes through a plane of Ba₄S₂, and leaves it partly filled, with Ba₂S)"], "other_endings": [], "bonding": "shortest distance across 2.56 Å (Ba–F, the film's atom first); contacts within 1.17 times their covalent radii and 0.7 Å of both atoms' shortest: Ba–F 6.6 per nm² at 2.56–2.79 Å, S–Ba 4.0 per nm² at 2.97–3.40 Å", "structure": {"cell_A": [[6.14, 6.141, 0.0], [-6.14, 6.141, 0.0], [0.0, 0.0, 60.48]], "symbols": "F F Ba Ba F F F F Pd Pd F F F F Ba Ba F F F F Ba Ba F F F F Pd Pd F F F F Ba Ba F F F F Ba Ba F F F F Pd Pd F F F F Ba Ba F F F F Ba Ba F F F F Pd Pd F F F F Ba Ba F F F F Ba Ba F F F F Pd Pd F F F F Ba Ba F F F F Ba Ba F F F F Pd Pd F F F F Ba Ba F F Ba Ba S S S S S Ba Ba Ti Ti S S S S Ba Ba Ba Ba S S S S S S Ba Ba Ti Ti S S S S Ba Ba Ba Ba S S S S S S Ba Ba Ti Ti S S S S Ba Ba S", "substrate_atoms": 108, "positions_from_the_learned_potential_A": [[-1.48, 10.79, 6.65], [-4.65, 7.63, 6.64], [-3.07, 6.14, 7.86], [0.01, 3.07, 7.87], [-2.07, 10.2, 9.28], [-1.0, 7.14, 9.21], [-4.05, 8.22, 9.27], [1.0, 5.14, 9.21], [-3.07, 9.21, 10.65], [-6.14, 6.14, 10.62], [2.08, 2.09, 12.03], [0.99, 5.16, 12.03], [-2.08, 10.19, 12.03], [-0.99, 7.12, 12.03], [-3.07, 6.14, 13.36], [0.0, 3.07, 13.36], [-1.53, 7.71, 14.89], [-4.6, 7.64, 14.89], [1.53, 4.57, 14.89], [4.6, 4.64, 14.89], [-3.07, 9.21, 16.42], [0.0, 0.0, 16.42], [-2.08, 7.12, 17.75], [-0.99, 10.19, 17.75], [2.08, 5.16, 17.75], [0.99, 2.09, 17.75], [-3.07, 6.14, 19.16], [0.0, 3.07, 19.16], [2.08, 5.16, 20.56], [0.99, 2.09, 20.56], [-2.08, 7.12, 20.56], [-0.99, 10.19, 20.56], [-3.07, 9.21, 21.89], [0.0, 0.0, 21.89], [4.6, 4.64, 23.42], [1.53, 4.57, 23.42], [-4.6, 7.64, 23.42], [-1.53, 7.71, 23.42], [-3.07, 6.14, 24.95], [0.0, 3.07, 24.95], [4.05, 4.21, 26.46], [-1.05, 7.17, 26.43], [-3.92, 8.29, 26.16], [0.93, 5.23, 26.4], [-3.04, 9.14, 27.7], [0.02, 12.23, 27.67], [-3.81, 7.77, 28.9], [1.01, 5.27, 29.24], [3.75, 4.02, 29.29], [-1.05, 7.08, 29.31], [3.04, 6.46, 30.44], [0.37, 2.89, 29.99], [-4.46, 7.48, 31.65], [4.69, 5.1, 31.87], [-1.48, 4.65, 6.65], [1.49, 7.63, 6.64], [3.07, 6.14, 7.86], [0.01, 9.21, 7.87], [-2.07, 4.06, 9.28], [5.14, 7.14, 9.21], [2.09, 8.22, 9.27], [-5.14, 5.14, 9.21], [-3.07, 3.07, 10.65], [0.0, 6.14, 10.62], [2.08, 8.23, 12.03], [-5.15, 5.16, 12.03], [-2.08, 4.05, 12.03], [5.15, 7.12, 12.03], [3.07, 6.14, 13.36], [-0.0, 9.21, 13.36], [-1.53, 1.57, 14.89], [1.53, 7.64, 14.89], [1.53, 10.71, 14.89], [-1.53, 4.64, 14.89], [3.07, 9.21, 16.42], [-0.0, 6.14, 16.42], [4.06, 7.12, 17.75], [-0.99, 4.05, 17.75], [-4.06, 5.16, 17.75], [0.99, 8.23, 17.75], [3.07, 6.14, 19.16], [-0.0, 9.21, 19.16], [-4.06, 5.16, 20.56], [0.99, 8.23, 20.56], [4.06, 7.12, 20.56], [-0.99, 4.05, 20.56], [3.07, 9.21, 21.89], [-0.0, 6.14, 21.89], [-1.53, 4.64, 23.42], [1.53, 10.71, 23.42], [1.53, 7.64, 23.42], [-1.53, 1.57, 23.42], [3.07, 6.14, 24.95], [-0.0, 9.21, 24.95], [-2.12, 3.93, 26.17], [-0.91, 0.92, 26.25], [1.97, 8.19, 26.38], [-5.09, 5.09, 26.33], [-3.08, 3.08, 27.66], [-0.04, 6.2, 27.82], [2.01, 8.5, 29.18], [0.97, 11.28, 29.15], [-1.85, 4.02, 28.92], [5.12, 7.09, 29.03], [-3.03, 5.65, 30.54], [-0.22, 9.34, 30.42], [0.98, 7.44, 31.75], [1.35, 10.63, 32.16], [-3.66, 4.86, 53.76], [3.74, 6.83, 53.59], [-1.26, 3.32, 53.84], [1.69, 8.52, 51.97], [0.09, 12.17, 52.03], [2.07, 4.86, 51.77], [-2.44, 6.68, 51.7], [-1.12, 3.74, 50.5], [-1.29, 9.68, 50.29], [-4.37, 6.59, 50.58], [1.83, 6.72, 50.58], [-4.3, 4.89, 49.12], [3.64, 6.85, 49.25], [1.64, 2.28, 49.25], [0.08, 6.65, 49.14], [1.8, 4.66, 47.16], [1.81, 8.68, 47.16], [-2.33, 6.66, 47.16], [-0.2, 0.54, 47.16], [-1.27, 9.74, 47.16], [-1.27, 3.6, 47.16], [1.8, 2.33, 45.13], [0.01, 6.67, 45.12], [-4.34, 4.87, 45.12], [3.6, 6.68, 45.12], [-1.27, 9.74, 43.79], [-1.27, 3.6, 43.79], [1.8, 6.67, 43.79], [-4.34, 6.67, 43.79], [1.8, 4.87, 42.45], [-2.54, 6.67, 42.45], [1.8, 8.47, 42.45], [0.01, 0.53, 42.45], [-4.34, 4.66, 40.41], [1.81, 2.54, 40.41], [3.81, 6.66, 40.41], [-0.2, 6.68, 40.41], [-1.27, 3.6, 40.41], [-1.27, 9.74, 40.41], [1.85, 8.43, 38.49], [0.03, 0.58, 38.52], [1.82, 4.89, 38.39], [-2.58, 6.63, 38.36], [-1.13, 3.56, 37.21], [-1.3, 9.65, 37.26], [-4.42, 6.66, 37.0], [1.86, 6.71, 37.01], [-4.72, 4.77, 35.79], [3.75, 6.86, 35.77], [1.61, 2.34, 35.75], [0.01, 6.88, 35.78], [1.93, 8.62, 33.76], [0.05, 0.45, 33.41], [-1.68, 2.74, 32.19]], "relaxed_positions_A": [[-1.48, 10.79, 6.65], [-4.65, 7.63, 6.64], [-3.07, 6.14, 7.86], [0.01, 3.07, 7.87], [-2.07, 10.2, 9.28], [-1.0, 7.14, 9.21], [-4.05, 8.22, 9.27], [1.0, 5.14, 9.21], [-3.07, 9.21, 10.65], [-6.14, 6.14, 10.62], [2.08, 2.09, 12.03], [0.99, 5.16, 12.03], [-2.08, 10.19, 12.03], [-0.99, 7.12, 12.03], [-3.07, 6.14, 13.36], [0.0, 3.07, 13.36], [-1.53, 7.71, 14.89], [-4.6, 7.64, 14.89], [1.53, 4.57, 14.89], [4.6, 4.64, 14.89], [-3.07, 9.21, 16.42], [0.0, 0.0, 16.42], [-2.08, 7.12, 17.75], [-0.99, 10.19, 17.75], [2.08, 5.16, 17.75], [0.99, 2.09, 17.75], [-3.07, 6.14, 19.16], [0.0, 3.07, 19.16], [2.08, 5.16, 20.56], [0.99, 2.09, 20.56], [-2.08, 7.12, 20.56], [-0.99, 10.19, 20.56], [-3.07, 9.21, 21.89], [0.0, 0.0, 21.89], [4.6, 4.64, 23.42], [1.53, 4.57, 23.42], [-4.6, 7.64, 23.42], [-1.53, 7.71, 23.42], [-3.07, 6.14, 24.95], [0.0, 3.07, 24.95], [4.09, 4.25, 26.49], [-1.07, 7.18, 26.4], [-3.83, 8.37, 26.04], [0.9, 5.25, 26.35], [-3.02, 9.13, 27.66], [0.04, 12.21, 27.66], [-3.83, 7.7, 28.75], [1.0, 5.27, 29.2], [3.67, 3.94, 29.32], [-1.06, 7.08, 29.28], [3.02, 6.48, 30.46], [0.42, 2.86, 29.97], [-4.47, 7.44, 31.57], [4.69, 5.12, 31.81], [-1.48, 4.65, 6.65], [1.49, 7.63, 6.64], [3.07, 6.14, 7.86], [0.01, 9.21, 7.87], [-2.07, 4.06, 9.28], [5.14, 7.14, 9.21], [2.09, 8.22, 9.27], [-5.14, 5.14, 9.21], [-3.07, 3.07, 10.65], [0.0, 6.14, 10.62], [2.08, 8.23, 12.03], [-5.15, 5.16, 12.03], [-2.08, 4.05, 12.03], [5.15, 7.12, 12.03], [3.07, 6.14, 13.36], [0.0, 9.21, 13.36], [-1.53, 1.57, 14.89], [1.53, 7.64, 14.89], [1.53, 10.71, 14.89], [-1.53, 4.64, 14.89], [3.07, 9.21, 16.42], [0.0, 6.14, 16.42], [4.06, 7.12, 17.75], [-0.99, 4.05, 17.75], [-4.06, 5.16, 17.75], [0.99, 8.23, 17.75], [3.07, 6.14, 19.16], [0.0, 9.21, 19.16], [-4.06, 5.16, 20.56], [0.99, 8.23, 20.56], [4.06, 7.12, 20.56], [-0.99, 4.05, 20.56], [3.07, 9.21, 21.89], [0.0, 6.14, 21.89], [-1.53, 4.64, 23.42], [1.53, 10.71, 23.42], [1.53, 7.64, 23.42], [-1.53, 1.57, 23.42], [3.07, 6.14, 24.95], [0.0, 9.21, 24.95], [-2.19, 3.86, 26.06], [-0.87, 0.89, 26.19], [1.93, 8.15, 26.39], [-5.06, 5.07, 26.33], [-3.09, 3.07, 27.62], [-0.06, 6.21, 27.8], [2.02, 8.55, 29.17], [0.98, 11.28, 29.14], [-1.83, 4.05, 28.79], [5.11, 7.08, 28.98], [-2.99, 5.57, 30.59], [-0.23, 9.37, 30.46], [0.98, 7.49, 31.73], [1.32, 10.64, 32.14], [-3.62, 4.87, 53.78], [3.78, 6.83, 53.61], [-1.22, 3.32, 53.85], [1.73, 8.52, 51.99], [0.12, 12.17, 52.05], [2.11, 4.86, 51.79], [-2.41, 6.68, 51.71], [-1.08, 3.75, 50.51], [-1.25, 9.68, 50.31], [-4.34, 6.59, 50.59], [1.86, 6.72, 50.59], [-4.26, 4.9, 49.13], [3.68, 6.85, 49.26], [1.68, 2.28, 49.27], [0.11, 6.65, 49.16], [1.83, 4.67, 47.18], [1.84, 8.68, 47.18], [-2.3, 6.67, 47.18], [-0.17, 0.54, 47.18], [-1.23, 9.74, 47.17], [-1.23, 3.6, 47.18], [1.84, 2.33, 45.14], [0.04, 6.67, 45.14], [-4.31, 4.88, 45.14], [3.63, 6.68, 45.14], [-1.23, 9.75, 43.8], [-1.23, 3.6, 43.8], [1.84, 6.67, 43.8], [-4.3, 6.67, 43.8], [1.84, 4.88, 42.47], [-2.51, 6.67, 42.47], [1.84, 8.47, 42.47], [0.04, 0.54, 42.47], [-4.31, 4.67, 40.43], [1.84, 2.54, 40.43], [3.84, 6.67, 40.43], [-0.17, 6.68, 40.43], [-1.23, 3.6, 40.42], [-1.23, 9.75, 40.43], [1.9, 8.44, 38.45], [0.06, 0.59, 38.49], [1.85, 4.9, 38.35], [-2.56, 6.65, 38.32], [-1.1, 3.53, 37.31], [-1.25, 9.66, 37.3], [-4.41, 6.68, 36.97], [1.89, 6.72, 36.98], [-4.74, 4.81, 35.73], [3.76, 6.86, 35.69], [1.57, 2.34, 35.69], [0.05, 6.94, 35.74], [1.95, 8.64, 33.8], [0.04, 0.48, 33.44], [-1.74, 2.75, 32.02]], "largest_force_eV_per_A": 0.03}, "notes_on_the_results": {"warnings": ["The slab of Ba₂PdF₆ carries a field, by which its levels are put 0.21 eV lower at the interface than in its middle. The values are less sure for that.", "Ba₂PdF₆'s bare levels, and so the dipole, are those of its partly filled plane, and may be far from a real surface's. So may the line-up, where the crystals hardly bond.", "Ba₃TiS₅'s bare levels, and so the dipole, are those of its partly filled plane, and may be far from a real surface's. So may the line-up, where the crystals hardly bond.", "The joined cell has rearranged, moving an atom of F in Ba₂PdF₆ by 3.3 Å and an atom of S in Ba₃TiS₅ by 1.9 Å, and another search could end elsewhere."]}, "run_times": ["structure search with the learned potential PET-MAD and D3 (162 atoms): 465 s on 16 vCPUs (AMD EPYC).", "r²SCAN+rVV10 potentials and edges of a bulk crystal in our DFT code, 2 runs (18 atoms): 8 to 9 s each on 16 vCPUs (AMD EPYC).", "HSE06 band edges of a bulk crystal in our DFT code, 2 runs (18 atoms): 13 to 25 s each on 16 vCPUs (AMD EPYC, Intel Xeon).", "r²SCAN+rVV10 relaxation of a slab in our DFT code, 3 runs (54 to 162 atoms): 100 to 411 s each on 16 vCPUs (AMD EPYC).", "r²SCAN+rVV10 single point of a slab in our DFT code (162 atoms): 576 s on 60 vCPUs (Intel Xeon).", "r²SCAN+rVV10 single point of a slab in our DFT code, 2 runs (54 to 108 atoms): 43 to 134 s each on 16 vCPUs (AMD EPYC)."]}